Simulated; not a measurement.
{"subject": "Diffusion of B along the (11-24)[1-100] symmetric tilt boundary of Ru (hcp)", "series": ["Solutes and the host's own atoms diffusing along the (11-24)[1-100] symmetric tilt boundary of Ru (hcp), in which the moving element changes", "Diffusion of B along grain boundaries of Ru (hcp), in which the boundary changes", "Diffusion of B along the (11-24)[1-100] symmetric tilt boundary of metals, in which the host changes"], "method": "Plane-wave PAW r²SCAN, at a cutoff of 450 eV, with no spin–orbit coupling, zero-point energy, tunnelling or entropy. The periodic cell has 120 sites and one defect, 8.3 Å from its images. Its size is fixed, as are the atoms at its second boundary, 12.9 Å away. The perfect crystal's cell has 96 sites, and meshes that are about as dense. A learned potential proposed the defect's forms and the hops between them, some of several atoms at once, within about 4.5 Å of the boundary. An optimiser of ours then relaxed on r²SCAN's forces the forms that might be lowest, and the forms and saddles of the lowest routes, aiming at 0.03 eV/Å, on 6 k-points and with a Gaussian smearing of 0.25 eV. Those runs had no spin. Hops in which atoms pass from site to site in a ring round the cell were left out. Each relaxed hop was traced from end to end, in steps that move no atom by more than about 1 Å, so a short one may have no points but its ends and its top. No frequencies were calculated. Each energy is a single point on 34 k-points, with a search for lower electronic states, extrapolated from a smearing of 0.15 eV. There the program solves a few k-points and interpolates to the rest, and the search's trials take a coarser mesh. The other methods are such single points on r²SCAN's deciding structures, on 34 k-points, scaled to their own volume of Ru: PBEsol (360 eV, lengths × 0.9954) and RPBE (360 eV, lengths × 1.0116). Lengths, charges and moments are r²SCAN's. A route is a chain of hops that carries B on without end, at least partly along the named direction, and its migration barrier is its highest point over that defect's lowest form. Each activation energy counts from the lowest state in its own cell, so where the boundary binds the mover it can have a higher one than the crystal and still carry more. An activation energy adds the cost of forming that defect from the lowest state of B in the same cell, with the host's atoms taken from or given to the perfect crystal. B was made to travel only as an interstitial.", "known_errors": "In random cases without a gap, a second search, twice as hard and on another potential, changed the easiest direction's value by 0.03 eV on average (2% of the mean value), and by over 0.1 eV in 4 of 32, and the other direction's by 0.02 eV on average (1% of the mean value), and by over 0.1 eV in 3 of 32. In tests, mostly of metals' grain boundaries, a new search in a cell of about twice the area changed the easiest direction's value by 0.15 eV on average (8% of the mean value), and by over 0.1 eV in 7 of 12, and the other direction's by 0.13 eV on average (6% of the mean value), and by over 0.1 eV in 3 of 11. One ordered boundary or interface at 0 K isn't a real one, which is more disordered and has many routes.", "lab_check": "This sort missed its lab check, of activation energies in metals. Differences between guests in one metal were off by 0.41 eV, or 148% of their measured size. Differences between metals' self-diffusion were off by 0.50 eV, or 54% of their measured size. Most guests' measurements are of the triple product, which includes segregation, and were compared with the route's top over the guest in the perfect crystal. The median of three of our higher-energy boundaries stood for a polycrystal. Each was taken in its easiest direction, though a real polycrystal needs the harder ones too.", "clean_boundary": {"method": "r²SCAN", "crystal": "hcp", "disorientation_deg": 76.47, "energy_J_m2": 1.985, "excess_volume_A": 0.33, "work_of_separation_J_m2": 5.03, "roomiest_hole_radius_A": 2.19, "roomiest_hole_radius_in_the_bulk_A": 1.89, "repeat_in_coincidence_cells": 1, "found_by": "A search of 1,062 trials on interatomic potentials, ranked by the learned PET-MAD, varied the grains' slide, the boundary's number of atoms and its repeat, at the crystal's composition. r²SCAN relaxed the lowest candidates, and this is the lowest of those that ended soundly, or the simplest that ties with it."}, "in_the_perfect_crystal": [{"defect": "B on a site", "searched": {"PET-MAD": {"starts": 5, "forms": 1}, "r²SCAN": {"forms": 1}}, "forms": [{"form": "A", "B": {"neighbours_A": {"Ru": [2.2, 2.2, 2.42, 2.43, 2.51, 2.52]}, "next_atom_beyond_those_A": 2.78, "Voronoi_volume_A3": 12.8, "from_the_nearest_Ru_site_A": 0.63, "Bader_charge_e": -0.16}, "over_the_lowest_form_eV": {"r²SCAN": 0.0}}], "lowest_form_over_the_lowest_state_of_B_here_eV": {"r²SCAN": 1.07, "PBEsol": 1.0, "RPBE": 1.1}}, {"defect": "B as an interstitial", "searched": {"PET-MAD": {"starts": 19, "forms": 2, "paths": 4}, "r²SCAN": {"forms": 1, "paths": 1}}, "forms": [{"form": "A", "B": {"neighbours_A": {"Ru": [2.01, 2.02, 2.02, 2.02, 2.02, 2.02]}, "next_atom_beyond_those_A": 3.33, "Voronoi_volume_A3": 8.2, "Bader_charge_e": -0.12}, "over_the_lowest_form_eV": {"r²SCAN": 0.0}}], "lowest_form_over_the_lowest_state_of_B_here_eV": {"r²SCAN": 0.0, "PBEsol": 0.0, "RPBE": 0.0}, "main_hops": [{"hop": 1, "between_forms": ["A", "A"], "atoms_that_move_A": [["B", 2.13]], "B_at_the_top": {"neighbours_A": {"Ru": [1.87, 1.87, 1.87]}, "next_atom_beyond_those_A": 2.62, "Voronoi_volume_A3": 9.5, "Bader_charge_e": 0.65}, "top_over_its_two_ends_eV": {"r²SCAN": [1.75, 1.75]}, "top_over_the_lowest_form_eV": {"r²SCAN": 1.75}}], "lowest_route_in_any_direction": {"hops_in_a_repeat": 2, "repeat_A": 4.26, "highest_hop": 1, "migration_barrier_eV": {"r²SCAN": 1.75, "PBEsol": 1.81, "RPBE": 1.67}}}], "at_the_boundary": [{"defect": "B on a site", "searched": {"PET-MAD": {"starts": 22, "forms": 6}, "r²SCAN": {"forms": 1}}, "forms": [{"form": "A", "B": {"height_A": 1.47, "neighbours_A": {"Ru": [2.13, 2.21, 2.27, 2.34, 2.37, 2.56, 2.67]}, "next_atom_beyond_those_A": 2.87, "Voronoi_volume_A3": 11.7, "from_the_nearest_Ru_site_A": 0.36, "Bader_charge_e": -0.14}, "over_the_lowest_form_eV": {"r²SCAN": 0.0}}], "lowest_form_over_the_lowest_state_of_B_here_eV": {"r²SCAN": 1.49, "PBEsol": 1.52, "RPBE": 1.4}}, {"defect": "B as an interstitial", "searched": {"PET-MAD": {"starts": 57, "forms": 6, "paths": 77}, "r²SCAN": {"forms": 2, "paths": 3, "further_tops_looked_at": 8}}, "forms": [{"form": "A", "B": {"height_A": 0.0, "neighbours_A": {"Ru": [2.15, 2.15, 2.29, 2.3, 2.3, 2.35, 2.35]}, "next_atom_beyond_those_A": 2.64, "Voronoi_volume_A3": 10.2, "Bader_charge_e": -0.14}, "over_the_lowest_form_eV": {"r²SCAN": 0.0}}, {"form": "B", "B": {"height_A": 1.63, "neighbours_A": {"Ru": [2.0, 2.01, 2.02, 2.03, 2.05, 2.17]}, "next_atom_beyond_those_A": 3.23, "Voronoi_volume_A3": 8.7, "Bader_charge_e": -0.12}, "over_the_lowest_form_eV": {"r²SCAN": 1.89}}], "lowest_form_over_the_lowest_state_of_B_here_eV": {"r²SCAN": 0.0, "PBEsol": 0.0, "RPBE": 0.0}, "main_hops": [{"hop": 1, "between_forms": ["A", "A"], "atoms_that_move_A": [["B", 5.0]], "B_at_the_top": {"height_A": 0.0, "neighbours_A": {"Ru": [1.89, 2.03, 2.03]}, "next_atom_beyond_those_A": 2.5, "Voronoi_volume_A3": 11.1, "Bader_charge_e": 0.16}, "top_over_its_two_ends_eV": {"r²SCAN": [2.06, 2.06]}, "top_over_the_lowest_form_eV": {"r²SCAN": 2.06}}, {"hop": 2, "between_forms": ["A", "B"], "atoms_that_move_A": [["B", 2.77]], "B_at_the_top": {"height_A": 0.71, "neighbours_A": {"Ru": [1.9, 1.96]}, "next_atom_beyond_those_A": 2.19, "Voronoi_volume_A3": 10.8, "Bader_charge_e": 0.13}, "top_over_its_two_ends_eV": {"r²SCAN": [2.19, 0.3]}, "top_over_the_lowest_form_eV": {"r²SCAN": 2.19}}, {"hop": 3, "between_forms": ["A", "B"], "atoms_that_move_A": [["B", 3.92]], "B_at_the_top": {"height_A": 0.77, "neighbours_A": {"Ru": [1.92, 1.93, 2.13, 2.2, 2.25]}, "next_atom_beyond_those_A": 2.91, "Voronoi_volume_A3": 10.8, "Bader_charge_e": 0.1}, "top_over_its_two_ends_eV": {"r²SCAN": [2.54, 0.65]}, "top_over_the_lowest_form_eV": {"r²SCAN": 2.54}}], "lowest_route_along_[1-100]": {"hops_in_a_repeat": 3, "repeat_A": {"[1-100]": 4.68, "[22-4-3]": 6.89}, "highest_hop": 3, "migration_barrier_eV": {"r²SCAN": 2.54, "PBEsol": 2.75, "RPBE": 2.36}}, "lowest_route_along_[22-4-3]": {"hops_in_a_repeat": 2, "repeat_A": {"[1-100]": 0.0, "[22-4-3]": 6.89}, "highest_hop": 1, "migration_barrier_eV": {"r²SCAN": 2.06, "PBEsol": 2.21, "RPBE": 1.91}}}], "result": {"in the perfect crystal": {"carried_in_r²SCAN_by": "B as an interstitial", "activation_energy_eV": {"r²SCAN": 1.75, "PBEsol": 1.81, "RPBE": 1.67}}, "along [1-100]": {"carried_in_r²SCAN_by": "B as an interstitial", "activation_energy_eV": {"r²SCAN": 2.54, "PBEsol": 2.75, "RPBE": 2.36}}, "along [22-4-3]": {"carried_in_r²SCAN_by": "B as an interstitial", "activation_energy_eV": {"r²SCAN": 2.06, "PBEsol": 2.21, "RPBE": 1.91}}, "segregation_energy_eV_negative_if_bound": {"r²SCAN": -2.31, "PBEsol": -2.52, "RPBE": -2.11}, "easiest_top_over_the_lowest_state_in_the_perfect_crystal_eV": {"r²SCAN": -0.25, "PBEsol": -0.32, "RPBE": -0.2}, "easiest_direction_less_the_perfect_crystal_eV": {"r²SCAN": 0.3, "PBEsol": 0.4, "RPBE": 0.24}, "agreement": "The methods agree on the sign. In r²SCAN, PBEsol and RPBE the activation energy is higher along the boundary. They span 0.16 eV, or 40% of the largest.", "with_the_segregation_energy_counted": {"about": "That difference plus the segregation energy is the change in the activation energy of the flux of B, while it's dilute and in equilibrium with the perfect crystal. A strongly bound one soon fills its sites, and then gains less.", "easiest_direction_less_the_perfect_crystal_eV": {"r²SCAN": -2.01, "PBEsol": -2.12, "RPBE": -1.87}, "agreement": "The methods agree on the sign. In r²SCAN, PBEsol and RPBE that flux has a lower activation energy along the boundary. They span 0.25 eV, or 12% of the largest."}, "log10_rates": {"about": "The common logarithm of (kT/h) exp(−E/kT), per second, with that activation energy as E. The prefactor is assumed, and entropies and correlation are left out, so it may be off by a few powers of ten.", "at_100_C": {"easiest direction": {"r²SCAN": -14.9, "PBEsol": -17.0, "RPBE": -12.9, "spread": 4.1}, "perfect crystal": {"r²SCAN": -10.7, "PBEsol": -11.6, "RPBE": -9.7, "spread": 1.9}}, "at_400_C": {"easiest direction": {"r²SCAN": -2.3, "PBEsol": -3.4, "RPBE": -1.2, "spread": 2.2}, "perfect crystal": {"r²SCAN": 0.0, "PBEsol": -0.4, "RPBE": 0.6, "spread": 1.0}}}}, "structures": {"of": "B as an interstitial, at the boundary, relaxed in r²SCAN", "cell_A": [[4.6836, -6.8859, 0.0], [4.6836, 6.8859, 0.0], [0.0, 0.0, 25.7668]], "boundary_at_z_A": 12.88, "symbols": "Ru Ru Ru Ru Ru Ru Ru Ru Ru Ru Ru Ru Ru Ru Ru Ru Ru Ru Ru Ru Ru Ru Ru Ru Ru Ru Ru Ru Ru Ru Ru Ru Ru Ru Ru Ru Ru Ru Ru Ru Ru Ru Ru Ru Ru Ru Ru Ru Ru Ru Ru Ru Ru Ru Ru Ru Ru Ru Ru Ru Ru Ru Ru Ru Ru Ru Ru Ru Ru Ru Ru Ru Ru Ru Ru Ru Ru Ru Ru Ru Ru Ru Ru Ru Ru Ru Ru Ru Ru Ru Ru Ru Ru Ru Ru Ru Ru Ru Ru Ru Ru Ru Ru Ru Ru Ru Ru Ru Ru Ru Ru Ru Ru Ru Ru Ru Ru Ru Ru Ru B", "lowest_form_A": [[2.74, 0.72, 0.0], [4.29, 4.16, 0.0], [0.39, 1.71, 1.16], [1.95, 5.15, 1.16], [4.28, 6.17, 1.78], [2.75, 2.72, 1.78], [2.75, 2.72, 23.99], [4.28, 6.17, 23.99], [1.95, 5.15, 24.6], [0.39, 1.71, 24.6], [7.42, 0.72, 0.0], [8.97, 4.16, 0.0], [5.08, 1.71, 1.16], [6.63, 5.15, 1.16], [8.96, 6.17, 1.78], [7.43, 2.72, 1.78], [7.43, 2.72, 23.99], [8.96, 6.17, 23.99], [6.63, 5.15, 24.6], [5.08, 1.71, 24.6], [1.98, 0.39, 2.61], [0.36, 3.83, 2.61], [4.25, 1.45, 3.55], [2.77, 4.89, 3.55], [0.39, 5.95, 4.33], [1.95, 2.51, 4.33], [2.72, 0.12, 5.18], [4.3, 3.57, 5.18], [1.95, 4.64, 6.0], [0.39, 1.19, 6.0], [2.73, 2.24, 6.86], [4.29, 5.68, 6.87], [0.38, 3.31, 7.68], [1.96, 6.76, 7.68], [2.73, 4.37, 8.54], [4.29, 0.93, 8.52], [0.42, 5.43, 9.31], [1.91, 1.99, 9.3], [2.7, 6.5, 10.26], [4.32, 3.05, 10.25], [1.93, 4.16, 11.09], [0.4, 0.71, 11.08], [2.71, 1.74, 11.69], [4.28, 5.17, 11.72], [1.94, 6.17, 12.88], [0.39, 2.73, 12.88], [4.28, 5.17, 14.05], [2.71, 1.74, 14.07], [0.4, 0.71, 14.68], [1.93, 4.16, 14.68], [2.7, 6.5, 15.51], [4.32, 3.05, 15.52], [0.42, 5.43, 16.46], [1.91, 1.99, 16.47], [4.3, 0.93, 17.25], [2.73, 4.37, 17.23], [1.96, 6.76, 18.08], [0.38, 3.31, 18.09], [2.73, 2.24, 18.91], [4.29, 5.68, 18.9], [1.95, 4.64, 19.77], [0.4, 1.19, 19.77], [4.3, 3.57, 20.59], [2.72, 0.12, 20.59], [1.95, 2.51, 21.44], [0.39, 5.95, 21.44], [4.26, 1.45, 22.21], [2.77, 4.89, 22.21], [1.98, 0.39, 23.15], [0.36, 3.83, 23.15], [6.66, 0.39, 2.61], [5.04, 3.83, 2.61], [8.94, 1.45, 3.55], [7.45, 4.89, 3.55], [5.07, 5.95, 4.33], [6.64, 2.51, 4.33], [7.41, 0.12, 5.18], [8.98, 3.57, 5.18], [6.63, 4.64, 6.0], [5.08, 1.19, 6.0], [7.42, 2.24, 6.86], [8.97, 5.69, 6.86], [5.07, 3.31, 7.68], [6.64, 6.75, 7.68], [7.42, 4.38, 8.54], [8.97, 0.92, 8.54], [5.11, 5.43, 9.32], [6.62, 2.01, 9.3], [7.37, 6.49, 10.23], [9.01, 3.04, 10.25], [6.61, 4.15, 11.1], [5.09, 0.7, 11.05], [7.42, 1.73, 11.72], [8.97, 5.16, 11.7], [6.66, 6.19, 12.88], [5.08, 2.72, 12.88], [8.97, 5.16, 14.06], [7.42, 1.73, 14.05], [5.09, 0.7, 14.72], [6.61, 4.15, 14.66], [7.38, 6.49, 15.54], [9.01, 3.04, 15.52], [5.11, 5.43, 16.45], [6.62, 2.01, 16.47], [8.98, 0.93, 17.23], [7.42, 4.38, 17.23], [6.64, 6.75, 18.08], [5.07, 3.31, 18.08], [7.42, 2.24, 18.91], [8.97, 5.69, 18.91], [6.63, 4.64, 19.77], [5.08, 1.19, 19.77], [8.98, 3.57, 20.59], [7.41, 0.12, 20.58], [6.64, 2.51, 21.44], [5.07, 5.95, 21.44], [8.94, 1.45, 22.21], [7.45, 4.89, 22.21], [6.66, 0.39, 23.15], [5.04, 3.83, 23.15], [4.04, 0.29, 12.88]], "top_of_the_easiest_route_A": [[2.74, 0.72, 0.0], [4.29, 4.16, 0.0], [0.39, 1.71, 1.16], [1.95, 5.15, 1.16], [4.28, 6.17, 1.78], [2.75, 2.72, 1.78], [2.75, 2.72, 23.99], [4.28, 6.17, 23.99], [1.95, 5.15, 24.6], [0.39, 1.71, 24.6], [7.42, 0.72, 0.0], [8.97, 4.16, 0.0], [5.08, 1.71, 1.16], [6.63, 5.15, 1.16], [8.96, 6.17, 1.78], [7.43, 2.72, 1.78], [7.43, 2.72, 23.99], [8.96, 6.17, 23.99], [6.63, 5.15, 24.6], [5.08, 1.71, 24.6], [1.98, 0.39, 2.61], [0.36, 3.83, 2.61], [4.26, 1.45, 3.55], [2.77, 4.89, 3.55], [0.39, 5.95, 4.33], [1.95, 2.51, 4.33], [2.73, 0.12, 5.18], [4.3, 3.57, 5.18], [1.95, 4.64, 6.0], [0.4, 1.19, 6.0], [2.74, 2.24, 6.86], [4.28, 5.68, 6.86], [0.39, 3.31, 7.67], [1.96, 6.76, 7.67], [2.73, 4.38, 8.55], [4.29, 0.92, 8.54], [0.44, 5.44, 9.33], [1.92, 2.01, 9.33], [2.74, 6.52, 10.2], [4.33, 3.01, 10.26], [1.91, 4.19, 11.16], [0.39, 0.71, 11.1], [2.73, 1.72, 11.73], [4.33, 5.12, 11.67], [2.66, 6.53, 12.88], [0.38, 2.71, 12.88], [4.34, 5.12, 14.1], [2.74, 1.72, 14.04], [0.39, 0.71, 14.67], [1.92, 4.19, 14.6], [2.74, 6.52, 15.57], [4.33, 3.01, 15.51], [0.44, 5.44, 16.43], [1.92, 2.01, 16.44], [4.3, 0.92, 17.22], [2.73, 4.38, 17.22], [1.96, 6.76, 18.1], [0.39, 3.31, 18.09], [2.74, 2.24, 18.9], [4.28, 5.68, 18.91], [1.95, 4.64, 19.77], [0.4, 1.2, 19.77], [4.3, 3.57, 20.59], [2.72, 0.12, 20.58], [1.96, 2.51, 21.44], [0.39, 5.95, 21.44], [4.26, 1.45, 22.21], [2.77, 4.89, 22.22], [1.98, 0.39, 23.15], [0.36, 3.83, 23.15], [6.66, 0.39, 2.61], [5.04, 3.83, 2.61], [8.94, 1.45, 3.55], [7.45, 4.89, 3.55], [5.07, 5.95, 4.33], [6.64, 2.51, 4.33], [7.41, 0.12, 5.18], [8.98, 3.57, 5.18], [6.63, 4.64, 6.0], [5.08, 1.19, 6.0], [7.42, 2.24, 6.86], [8.98, 5.69, 6.87], [5.06, 3.31, 7.68], [6.64, 6.76, 7.68], [7.42, 4.37, 8.52], [8.98, 0.93, 8.52], [5.1, 5.43, 9.28], [6.59, 1.99, 9.3], [7.35, 6.51, 10.23], [9.05, 3.05, 10.2], [6.57, 4.16, 11.04], [5.12, 0.67, 11.14], [7.43, 1.84, 11.67], [8.82, 5.09, 11.66], [6.6, 6.14, 12.88], [5.1, 2.75, 12.88], [8.83, 5.09, 14.11], [7.44, 1.84, 14.1], [5.11, 0.67, 14.64], [6.57, 4.16, 14.73], [7.35, 6.51, 15.54], [9.05, 3.05, 15.56], [5.1, 5.44, 16.49], [6.59, 1.99, 16.47], [8.98, 0.93, 17.25], [7.42, 4.37, 17.25], [6.64, 6.76, 18.09], [5.06, 3.31, 18.09], [7.42, 2.24, 18.91], [8.98, 5.69, 18.9], [6.63, 4.64, 19.77], [5.08, 1.2, 19.76], [8.98, 3.57, 20.59], [7.41, 0.13, 20.59], [6.64, 2.51, 21.44], [5.07, 5.95, 21.44], [8.94, 1.45, 22.22], [7.46, 4.89, 22.22], [6.67, 0.39, 23.16], [5.04, 3.83, 23.15], [5.59, -1.06, 12.88]]}, "run_times": ["search for forms and paths on the learned potential PET-MAD, 13 runs (96 to 121 atoms): 2 to 313 s each on 8 vCPUs (AMD EPYC, Intel Xeon).", "search for forms and paths on the learned potential PET-MAD (121 atoms): 1,047 s on 16 vCPUs (AMD EPYC).", "force constants on the learned potential PET-MAD, from which DFT's optimiser starts, 6 runs (120 to 121 atoms): 34 to 76 s each on 8 vCPUs (AMD EPYC, Intel Xeon).", "r²SCAN relaxations of forms, paths and saddles in the DFT code, 8 runs (120 to 121 atoms): 13 to 87 s each on one H100.", "r²SCAN single point, with a search for lower electronic states, in the DFT code, 6 runs (120 to 121 atoms): 40 to 47 s each on one H100.", "PBEsol stresses of the perfect crystal, for its lattice, in the DFT code (2 atoms): 13 s on 16 vCPUs (AMD EPYC).", "PBEsol single point, with a search for lower electronic states, in the DFT code, 4 runs (120 to 121 atoms): 21 to 27 s each on one H100.", "RPBE stresses of the perfect crystal, for its lattice, in the DFT code (2 atoms): 13 s on 16 vCPUs (AMD EPYC).", "RPBE single point, with a search for lower electronic states, in the DFT code, 4 runs (120 to 121 atoms): 21 to 22 s each on one H100.", "r²SCAN single point, with a search for lower electronic states, in the DFT code (120 atoms): 45 s on one H200.", "PBEsol single point, with a search for lower electronic states, in the DFT code (120 atoms): 21 s on one H200.", "RPBE single point, with a search for lower electronic states, in the DFT code (120 atoms): 20 s on one H200.", "r²SCAN relaxations of forms, paths and saddles in the DFT code, 3 runs (96 to 97 atoms): 165 to 523 s each on 8 vCPUs (AMD EPYC, Intel Xeon).", "r²SCAN single point, with a search for lower electronic states, in the DFT code, 4 runs (96 to 97 atoms): 660 to 737 s each on 8 vCPUs (AMD EPYC).", "PBEsol single point, with a search for lower electronic states, in the DFT code, 4 runs (96 to 97 atoms): 238 to 326 s each on 8 vCPUs (AMD EPYC).", "RPBE single point, with a search for lower electronic states, in the DFT code, 4 runs (96 to 97 atoms): 251 to 402 s each on 8 vCPUs (AMD EPYC)."]}